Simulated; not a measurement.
{"material": "I4/mmm Ca₂ZnN₂(110) on C2/c BiO₂(001)", "family": "junctions of semiconductors and insulators", "design": {"substrate": "BiO2", "film": "Ca2ZnN2", "fit": 1}, "method": "One abrupt interface between two stoichiometric slabs in vacuum, at 0 K, with the film strained to the substrate. Indices are on the axes of each space group's standard setting. Each crystal was relaxed beforehand in r²SCAN+rVV10 in VASP. The learned potential PET-MAD ranked its faces and endings, and with D3 chose the arrangement, and but for magnetic metals and some other magnets set the film's thinning and inner displacements and each slab's far face, which DFT holds as they are. r²SCAN+rVV10 in our DFT code (PAW, 480 eV, dipole correction) relaxed up to 6 Å on each side of the interface, and the same atoms of each slab alone, for up to three pairs of endings. The values are those of the pair with the highest work of separation less the cost of its two cuts, which is the potential's less what the bare slabs gain in DFT. Band edges are those of the unstrained bulk crystals in HSE06, plus any spin–orbit shift from r²SCAN in VASP, lined up by the atoms' potentials in each slab's middle, and followed to the interface along any field there.", "check_against_measurements": {"summary": "The valence offsets were compared with published measurements on 103 pairs, whatever face was measured, and the conduction offsets on 40, many of them derived from measured gaps. They were 0.91 and 0.93 eV off (root mean square). Half of the valence offsets were within 0.38 eV, but 19 missed by over 1 eV, and the worst by 3.9 eV. Sorted afterwards, those with a face that is said to be made neutral by a partly filled plane, or with a warning of a field, did no better than predicting no change, and those with a gap of over 6 eV were about 1.2 eV off. The work and the dipole are unchecked. About a fifth of the library was added after this comparison: most of its magnets, ordered alloys and semimetals, every crystal of over 24 atoms, and those with Pr, Nd or a noble gas.", "properties": {"valence offset": {"bar": "missed, with a mean error in a change of 0.92 eV, against a bar of 0.35 and 1.76 for predicting no change", "least_change_taken_as_resolved": "0.95 eV"}, "conduction offset": {"bar": "missed, with a mean error in a change of 0.70 eV, against a bar of 0.35 and 1.42 for predicting no change", "least_change_taken_as_resolved": "0.95 eV"}}}, "known_limit": "Our DFT code often warns that a k-mesh, which is shifted off Γ, lacks the crystal's symmetry. For 107 bulk crystals with that warning, the HSE06 gaps were within 0.1 eV of VASP's. Its effect on the slabs is untested.", "warnings": ["Nothing tests how far the two crystals would react in time, or whether this interface could be grown. Other faces, endings or oxygen contents can give very different values."], "caution": "Some of these results are doubtful; see the notes after them.", "substrate": {"formula": "BiO2", "space_group": "C2/c", "lattice_lengths_A": [12.357, 5.165, 5.562], "face": "(001)", "cells_in_the_ending": 2, "outer_planes_before_relaxing": "BiO₂, O₂ at 0.8 Å, Bi₂ at 1.3 Å, O₂ at 1.9 Å", "on_the_relaxed_bare_face": "each element's outermost atom lies at a depth of 0.0 Å for O and 0.3 Å for Bi", "hse06_gap_eV": 2.31, "r2scan_rvv10_gap_without_spin_orbit_coupling_eV": 1.63, "spin_orbit_coupling_included": true, "bare_ionisation_energy_eV": 7.81, "bare_electron_affinity_eV": 5.5}, "film": {"formula": "Ca2ZnN2", "space_group": "I4/mmm", "lattice_lengths_A": [3.563, 3.563, 12.53], "face": "(110)", "cells_in_the_ending": 1, "outer_planes_before_relaxing": "Ca₂ZnN₂, Ca₂ZnN₂ at 2.5 Å", "on_the_relaxed_bare_face": "each element's outermost atom lies at a depth of 0.0 Å for Zn, 0.1 Å for Ca and 0.1 Å for N", "note": "The lattice lengths are the unstrained crystal's, and the bare levels the strained film's.", "hse06_gap_eV": 1.6, "r2scan_rvv10_gap_without_spin_orbit_coupling_eV": 0.94, "spin_orbit_coupling_included": true, "bare_ionisation_energy_eV": 4.18, "bare_electron_affinity_eV": 2.58}, "fit": "2 cells of Ca₂ZnN₂(110) on 2 of BiO₂(001), with [1-11] along [1-10], in 63.8 Å² and 186 atoms; the film is strained by +2.5% and −1.4% in the plane and −0.1% along its normal", "values": {"valence_offset_eV": 1.84, "conduction_offset_eV": 1.13, "work_of_separation_J_per_m2": 1.8, "shortest_distance_across_A": 2.14, "interface_dipole_eV": -1.79, "alignment": "staggered (type II), with the lower conduction edge in BiO₂ and the higher valence edge in Ca₂ZnN₂"}, "standard_errors": {"work_of_separation_J_per_m2": 0.01, "valence_offset_eV": 0.45, "conduction_offset_eV": 0.45, "interface_dipole_eV": 0.6, "shortest_distance_across_A": 0.38}, "definitions": {"valence_offset_eV": "The film's valence edge less the substrate's.", "conduction_offset_eV": "The film's conduction edge less the substrate's.", "work_of_separation_J_per_m2": "The energy to part the interface into two relaxed slabs, with the film still strained.", "shortest_distance_across_A": "The shortest distance between an atom of the substrate and one of the film.", "interface_dipole_eV": "How far joining raises the film's levels against the substrate's, from where a common vacuum level puts them.", "standard_errors": "Rough allowances for tied endings, a field in a slab, charge in r²SCAN's bands or a semimetal's gap on the k-mesh. They aren't statistical, and leave out the method's own error."}, "search": ["the learned potential PET-MAD, with D3's dispersion, relaxed 32 placings of 2 pairs of endings, and has a work of separation of 1.92 J/m² for this one", "BiO₂(001) is made neutral by a partly filled outer plane, and ends, before relaxing and in 2 cells of its face, in BiO₂, O₂ at 0.8 Å, Bi₂ at 1.3 Å, O₂ at 1.9 Å", "Ca₂ZnN₂ ends, before relaxing and in one cell of its face, in Ca₂ZnN₂, Ca₂ZnN₂ at 2.5 Å"], "other_endings": ["in the same DFT with BiO₂ ending in O, BiO₂ at 0.8 Å, O at 1.5 Å, Bi₂ at 2.1 Å, which ranks 0.01 J/m² behind: valence offset +1.03 eV, conduction offset +0.32 eV, dipole −2.92 eV and work of separation 1.78 J/m², with a bare ionisation energy of 8.13 eV for BiO₂ and N–O nearest across (its joined cell's furthest atom, of O, moved 1.98 Å; less sure, for a field in a slab, charge in r²SCAN's own bands, states deep in a bare slab's gap, a rearranged joined cell, a rearranged bare slab and the start of a reaction or of mixing)", "another pair of endings ties with the first, in this ranking or in the potential's alone, so its values could have come first"], "bonding": "shortest distance across 2.14 Å (Zn–O, the film's atom first); contacts within 1.17 times their covalent radii and 0.7 Å of both atoms' shortest: Zn–O 3.1 per nm² at 2.14–2.17 Å, N–Bi 1.6 per nm² at 2.19 Å, Ca–O 12.5 per nm² at 2.25–2.54 Å", "structure": {"cell_A": [[2.583, 6.178, 0.0], [-7.748, 6.178, 0.0], [0.0, 0.0, 57.6]], "symbols": "Bi O O O O Bi Bi O O O O Bi Bi O O O O Bi Bi O O O O Bi Bi O O O O Bi Bi O O O O Bi Bi O O O O Bi Bi O O O O Bi Bi O O O O Bi Bi O O O O Bi Bi O O O O Bi Bi O O O O Bi Bi O O O O Bi Bi O O O O Bi Bi O O O O Bi Bi O O O O Bi Ca Ca Zn N N Ca Ca Zn N N Ca Ca Zn N N Ca Ca Zn N N Ca Ca Zn N N Ca Ca Zn N N Ca Ca Zn N N Ca Ca Zn N N Ca Ca Zn N N Ca Ca Zn N N Ca Ca Zn N N Ca Ca Zn N N Ca Ca Zn N N Ca Ca Zn N N Ca Ca Zn N N Ca Ca Zn N N Ca Ca Zn N N Ca Ca Zn N N", "substrate_atoms": 96, "positions_from_the_learned_potential_A": [[-3.99, 3.71, 7.27], [-5.32, 5.69, 7.51], [-0.85, 7.82, 7.26], [-2.92, 8.88, 8.4], [0.04, 1.9, 8.38], [-1.6, 6.89, 8.94], [-6.4, 6.53, 8.97], [-2.61, 4.03, 8.81], [-5.17, 11.05, 9.37], [0.27, 7.29, 9.95], [-4.79, 7.51, 10.0], [-1.19, 2.88, 9.9], [-3.93, 9.44, 10.13], [-5.36, 5.01, 10.31], [-0.32, 4.73, 10.02], [-2.34, 8.18, 10.91], [0.32, 1.71, 10.97], [-3.87, 5.79, 11.62], [1.12, 5.64, 11.33], [-2.29, 3.33, 11.77], [-4.92, 9.63, 11.96], [-0.55, 6.44, 12.57], [-5.55, 6.51, 12.72], [-1.24, 8.39, 12.73], [-6.49, 8.37, 12.8], [-4.67, 4.12, 12.92], [0.37, 4.05, 12.86], [-2.92, 7.22, 13.55], [-0.33, 1.05, 13.55], [-1.22, 4.86, 14.1], [-3.8, 11.04, 14.1], [-2.92, 2.49, 14.64], [-5.5, 8.67, 14.64], [0.44, 5.61, 15.3], [-4.73, 5.61, 15.3], [-1.29, 1.33, 15.42], [-3.87, 7.51, 15.42], [-3.02, 9.4, 15.53], [-0.44, 3.22, 15.53], [-2.25, 6.34, 16.19], [-7.41, 6.34, 16.19], [-3.95, 3.97, 16.73], [1.22, 3.97, 16.73], [0.33, 7.79, 17.28], [-4.83, 7.79, 17.28], [-0.44, 4.73, 17.94], [-5.6, 4.73, 17.94], [-1.29, 6.62, 18.05], [-6.46, 6.62, 18.05], [-2.14, 8.52, 18.17], [0.44, 2.34, 18.17], [-2.92, 5.46, 18.83], [2.25, 5.46, 18.83], [-1.22, 3.09, 19.37], [-3.8, 9.27, 19.37], [-0.33, 6.9, 19.92], [-5.5, 6.9, 19.92], [0.44, 3.84, 20.58], [-4.73, 3.84, 20.58], [1.29, 5.74, 20.69], [-3.87, 5.74, 20.69], [-3.02, 7.63, 20.81], [-0.44, 1.46, 20.81], [-2.25, 4.57, 21.46], [-4.83, 10.75, 21.46], [-1.36, 8.39, 22.01], [-6.53, 8.39, 22.01], [0.33, 6.02, 22.55], [-4.83, 6.02, 22.55], [-0.4, 2.98, 23.23], [-3.07, 9.13, 23.14], [-1.28, 4.87, 23.3], [-3.88, 11.03, 23.37], [-2.12, 6.78, 23.5], [-7.27, 6.78, 23.56], [-2.73, 3.73, 24.4], [-5.31, 9.9, 24.58], [-1.2, 1.41, 24.62], [-3.79, 7.55, 24.55], [-0.26, 5.29, 25.07], [-5.34, 5.27, 25.13], [0.23, 2.26, 26.02], [-2.33, 8.57, 25.82], [1.06, 4.14, 26.25], [-3.84, 4.17, 26.18], [-3.01, 6.1, 26.38], [2.04, 6.02, 26.37], [-2.97, 3.12, 27.67], [-5.68, 9.55, 27.9], [-0.97, 6.75, 27.03], [-6.38, 6.6, 27.06], [-0.28, 4.8, 27.72], [-5.54, 4.54, 27.79], [-6.83, 6.86, 29.12], [-1.65, 6.95, 29.05], [-3.73, 8.71, 27.95], [-3.62, 10.93, 50.24], [-6.21, 8.9, 50.24], [-3.63, 6.82, 50.34], [-3.63, 8.64, 50.23], [1.53, 5.01, 50.23], [1.54, 4.82, 47.77], [-3.63, 8.83, 47.77], [-6.21, 6.83, 47.8], [-6.21, 8.64, 47.79], [-6.21, 5.01, 47.79], [-3.63, 11.0, 45.28], [-6.21, 8.83, 45.28], [-3.63, 6.82, 45.28], [-3.63, 8.64, 45.28], [1.54, 5.01, 45.28], [1.54, 4.82, 42.76], [-3.63, 8.83, 42.76], [-6.21, 6.82, 42.76], [-6.21, 8.64, 42.76], [-6.21, 5.01, 42.76], [-3.63, 11.0, 40.24], [-6.21, 8.83, 40.24], [-3.63, 6.82, 40.24], [-3.63, 8.64, 40.24], [1.54, 5.01, 40.24], [1.54, 4.82, 37.72], [-3.63, 8.83, 37.72], [-6.21, 6.82, 37.72], [-6.21, 8.64, 37.72], [-6.21, 5.01, 37.72], [-3.63, 11.0, 35.21], [-6.21, 8.83, 35.21], [-3.63, 6.82, 35.2], [-3.63, 8.64, 35.21], [1.54, 5.01, 35.21], [1.54, 4.83, 32.75], [-3.65, 8.87, 32.62], [-6.2, 6.85, 32.71], [-6.2, 8.65, 32.72], [-6.23, 5.04, 32.75], [-6.12, 4.99, 30.18], [-6.38, 8.93, 30.07], [-3.43, 6.87, 30.17], [-3.75, 8.76, 30.16], [1.33, 5.14, 30.47], [-1.04, 4.76, 50.24], [-1.04, 8.9, 50.24], [1.54, 6.82, 50.34], [-1.04, 2.46, 50.23], [-3.63, 5.01, 50.23], [-3.63, 4.82, 47.77], [-1.04, 2.65, 47.77], [-1.04, 6.83, 47.8], [-1.04, 8.64, 47.79], [-1.05, 5.01, 47.79], [-1.04, 4.82, 45.28], [-1.04, 8.83, 45.28], [1.54, 6.82, 45.28], [-1.04, 2.46, 45.28], [-3.62, 5.01, 45.28], [-3.63, 4.82, 42.76], [-1.04, 2.65, 42.76], [-1.04, 6.82, 42.76], [-1.04, 8.64, 42.76], [-1.04, 5.01, 42.76], [-1.04, 4.82, 40.24], [-1.04, 8.83, 40.24], [1.54, 6.82, 40.24], [-1.04, 2.46, 40.24], [-3.62, 5.01, 40.24], [-3.63, 4.82, 37.72], [-1.04, 2.65, 37.72], [-1.04, 6.82, 37.72], [-1.04, 8.64, 37.72], [-1.04, 5.01, 37.72], [-1.04, 4.82, 35.21], [-1.04, 8.83, 35.21], [1.54, 6.82, 35.2], [-1.04, 2.46, 35.21], [-3.62, 5.01, 35.21], [-3.62, 4.8, 32.73], [-1.05, 2.69, 32.68], [-1.05, 6.84, 32.66], [-1.08, 8.63, 32.71], [-1.03, 5.04, 32.78], [-1.07, 4.89, 29.91], [-0.91, 8.94, 29.95], [1.66, 6.89, 30.02], [-1.13, 2.52, 30.38], [-3.68, 5.1, 30.48]], "relaxed_positions_A": [[-3.99, 3.71, 7.27], [-5.32, 5.69, 7.51], [-0.85, 7.82, 7.26], [-2.92, 8.88, 8.4], [0.04, 1.9, 8.38], [-1.6, 6.89, 8.94], [-6.4, 6.53, 8.97], [-2.61, 4.03, 8.81], [-5.17, 11.05, 9.37], [0.27, 7.29, 9.95], [-4.79, 7.51, 10.0], [-1.19, 2.88, 9.9], [-3.93, 9.44, 10.13], [-5.36, 5.01, 10.31], [-0.32, 4.73, 10.02], [-2.34, 8.18, 10.91], [0.32, 1.71, 10.97], [-3.87, 5.79, 11.62], [1.12, 5.64, 11.33], [-2.29, 3.33, 11.77], [-4.92, 9.63, 11.96], [-0.55, 6.44, 12.57], [-5.55, 6.51, 12.72], [-1.24, 8.39, 12.73], [-6.49, 8.37, 12.8], [-4.67, 4.12, 12.92], [0.37, 4.05, 12.86], [-2.92, 7.22, 13.55], [-0.33, 1.05, 13.55], [-1.22, 4.86, 14.1], [-3.8, 11.04, 14.1], [-2.92, 2.49, 14.64], [-5.5, 8.67, 14.64], [0.44, 5.61, 15.3], [-4.73, 5.61, 15.3], [-1.29, 1.33, 15.42], [-3.87, 7.51, 15.42], [-3.02, 9.4, 15.53], [-0.44, 3.22, 15.53], [-2.25, 6.34, 16.19], [-7.41, 6.34, 16.19], [-3.95, 3.97, 16.73], [1.22, 3.97, 16.73], [0.33, 7.79, 17.28], [-4.83, 7.79, 17.28], [-0.44, 4.73, 17.94], [-5.6, 4.73, 17.94], [-1.29, 6.62, 18.05], [-6.46, 6.62, 18.05], [-2.14, 8.52, 18.17], [0.44, 2.34, 18.17], [-2.92, 5.46, 18.83], [2.25, 5.46, 18.83], [-1.22, 3.09, 19.37], [-3.8, 9.27, 19.37], [-0.33, 6.9, 19.92], [-5.5, 6.9, 19.92], [0.44, 3.84, 20.58], [-4.73, 3.84, 20.58], [1.29, 5.74, 20.69], [-3.87, 5.74, 20.69], [-3.02, 7.63, 20.81], [-0.44, 1.46, 20.81], [-2.25, 4.57, 21.46], [-4.83, 10.75, 21.46], [-1.36, 8.39, 22.01], [-6.53, 8.39, 22.01], [0.33, 6.02, 22.55], [-4.83, 6.02, 22.55], [-0.4, 2.98, 23.2], [-3.08, 9.13, 23.12], [-1.28, 4.86, 23.32], [-3.88, 11.03, 23.38], [-2.13, 6.77, 23.47], [-7.27, 6.78, 23.54], [-2.72, 3.74, 24.4], [-5.3, 9.9, 24.57], [-1.19, 1.41, 24.63], [-3.77, 7.55, 24.57], [-0.23, 5.3, 25.05], [-5.31, 5.28, 25.1], [0.22, 2.27, 25.99], [-2.29, 8.56, 25.77], [1.07, 4.15, 26.26], [-3.85, 4.18, 26.19], [-2.99, 6.09, 26.35], [2.05, 6.02, 26.37], [-2.98, 3.11, 27.65], [-5.68, 9.46, 27.86], [-0.97, 6.76, 27.05], [-6.38, 6.64, 27.1], [-0.28, 4.8, 27.7], [-5.54, 4.55, 27.76], [-6.78, 6.88, 29.14], [-1.66, 6.97, 29.04], [-3.69, 8.72, 27.98], [-3.63, 10.96, 50.26], [-6.22, 8.92, 50.26], [-3.64, 6.85, 50.37], [-3.64, 8.66, 50.25], [1.52, 5.03, 50.25], [1.53, 4.85, 47.79], [-3.64, 8.85, 47.79], [-6.22, 6.85, 47.82], [-6.22, 8.66, 47.82], [-6.22, 5.03, 47.82], [-3.64, 11.02, 45.3], [-6.22, 8.85, 45.3], [-3.64, 6.85, 45.3], [-3.64, 8.66, 45.3], [1.53, 5.03, 45.3], [1.53, 4.85, 42.78], [-3.64, 8.85, 42.78], [-6.22, 6.85, 42.78], [-6.22, 8.66, 42.78], [-6.22, 5.03, 42.78], [-3.64, 11.02, 40.27], [-6.22, 8.85, 40.27], [-3.64, 6.85, 40.27], [-3.64, 8.66, 40.27], [1.53, 5.03, 40.27], [1.53, 4.85, 37.75], [-3.64, 8.85, 37.75], [-6.22, 6.85, 37.75], [-6.22, 8.66, 37.75], [-6.22, 5.03, 37.75], [-3.64, 11.02, 35.23], [-6.22, 8.85, 35.23], [-3.64, 6.85, 35.23], [-3.64, 8.66, 35.23], [1.53, 5.03, 35.23], [1.51, 4.86, 32.74], [-3.65, 8.89, 32.63], [-6.22, 6.87, 32.73], [-6.21, 8.67, 32.74], [-6.23, 5.06, 32.76], [-6.11, 5.01, 30.18], [-6.37, 8.94, 30.07], [-3.45, 6.87, 30.21], [-3.73, 8.77, 30.17], [1.38, 5.13, 30.45], [-1.05, 4.78, 50.26], [-1.05, 8.92, 50.26], [1.53, 6.85, 50.37], [-1.06, 2.48, 50.25], [-3.65, 5.03, 50.25], [-3.64, 4.85, 47.79], [-1.06, 2.67, 47.79], [-1.05, 6.85, 47.82], [-1.05, 8.66, 47.82], [-1.06, 5.03, 47.82], [-1.05, 4.85, 45.3], [-1.05, 8.85, 45.3], [1.53, 6.85, 45.3], [-1.05, 2.49, 45.3], [-3.64, 5.03, 45.3], [-3.64, 4.85, 42.78], [-1.05, 2.68, 42.78], [-1.05, 6.85, 42.78], [-1.05, 8.66, 42.78], [-1.05, 5.03, 42.78], [-1.05, 4.85, 40.27], [-1.05, 8.85, 40.27], [1.53, 6.85, 40.27], [-1.05, 2.49, 40.27], [-3.64, 5.03, 40.27], [-3.64, 4.85, 37.75], [-1.05, 2.68, 37.75], [-1.05, 6.85, 37.75], [-1.05, 8.66, 37.75], [-1.05, 5.03, 37.75], [-1.05, 4.85, 35.23], [-1.05, 8.85, 35.23], [1.53, 6.85, 35.23], [-1.05, 2.49, 35.23], [-3.64, 5.03, 35.23], [-3.62, 4.83, 32.74], [-1.06, 2.71, 32.69], [-1.07, 6.86, 32.69], [-1.09, 8.66, 32.73], [-1.03, 5.06, 32.8], [-1.05, 4.9, 29.91], [-0.88, 8.96, 29.95], [1.62, 6.91, 30.13], [-1.11, 2.55, 30.38], [-3.66, 5.09, 30.47]], "largest_force_eV_per_A": 0.03}, "notes_on_the_results": {"warnings": ["The slab of BiO₂ carries a field, by which its levels are put 0.24 eV lower at the interface than in its middle. The values are less sure for that.", "BiO₂'s bare levels, and so the dipole, are those of its partly filled plane, and may be far from a real surface's. So may the line-up, where the crystals hardly bond.", "In r²SCAN's narrower gaps the two crystals' bands overlap, so charge that passes between them may make the offsets too small.", "The joined cell has rearranged, moving an atom of O in BiO₂ by 1.6 Å, and another search could end elsewhere.", "The crystals have begun to react or mix, and the values include that. These atoms have lost at least half of their shortest bonds to their own crystal, and are bonded to the other: 1 O of BiO₂ (from Bi to Zn).", "Alone, the slab of BiO₂ has rearranged, moving an atom of O by 2.4 Å. Its bare levels are that slab's, and the work is measured against it."]}, "run_times": ["structure search with the learned potential PET-MAD and D3 (186 atoms): 792 s on 16 vCPUs (AMD EPYC).", "r²SCAN+rVV10 potentials and edges of a bulk crystal in our DFT code, 2 runs (5 to 12 atoms): 7 to 20 s each on 16 vCPUs (AMD EPYC, Intel Xeon).", "HSE06 band edges of a bulk crystal in our DFT code, 2 runs (5 to 12 atoms): 6 to 13 s each on 16 vCPUs (AMD EPYC).", "r²SCAN+rVV10 relaxation of a slab in our DFT code, 5 runs (90 to 186 atoms): 108 to 1,378 s each on 16 vCPUs (AMD EPYC).", "r²SCAN+rVV10 single point of a slab in our DFT code, 5 runs (90 to 186 atoms): 58 to 449 s each on 16 vCPUs (AMD EPYC)."]}